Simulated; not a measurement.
{"formula": "V3PdPt12", "space_group": "P4/mmm", "property": "orbital make-up of the electronic states", "method": {"name": "r²SCAN, with Löwdin's projections of the states", "program": "our DFT code", "known_error": "In our tests on 61 crystals, our DFT code and VASP agreed within 0.05 eV on a centre and 1 point on a share nine times in ten, but another choice of orbitals often changes a share by 10 to 60% of itself, and typically moves a centre by 0.1 eV, or by 0.3 for an early metal's d and 0.7 for a metal's p."}, "notes": ["Our DFT code projects the states on free atoms' orbitals, made orthogonal by Löwdin's method, and our own script averages over energy, so counts and shares are approximate.", "A shell's centre is the mean energy of the middle 80% of its filled states, over all its element's atoms, and its marks are the means around their 10% and 90% points. Its count includes its share of the bonds, so a formally empty shell has one too.", "Energies are from the Fermi level, and states are counted down to −12 eV, or −17 for V 3d. A shell may have gaps between its marks, so its centre is a mean and needn't be a level. Weight in a distant band can pull a mark far out, and the centre too.", "Densities of states are of both spins, and are converged to about 5%, except beside narrow peaks and in dips. Those at the Fermi level are averaged over about 0.1 eV, so beside a steep edge they take in its tail.", "The rest of the states lies in shells that aren't named, such as most elements' outer s, or in no orbital, as between the atoms. Most metals' empty p shells aren't projected on, so their neighbours' counts and shares take in part of that weight.", "These states are calculated without spin–orbit coupling, which would split Pt 5d.", "The remaining notes are on the crystal's structure and ground state.", "r²SCAN can give a metal moments that are too large, or that the real one lacks, and can choose the wrong order."], "caution": "The crystal's structure or ground state is in some doubt; see the notes after the results.", "values": {"filled_shells": {"V 3d": {"electrons_per_atom": 3.7, "centre_eV": -2.29, "lower_mark_eV": -5.8, "upper_mark_eV": -0.3}, "Pd 4d": {"electrons_per_atom": 9.2, "centre_eV": -2.64, "lower_mark_eV": -5.4, "upper_mark_eV": -0.7}, "Pt 5d": {"electrons_per_atom": 8.9, "centre_eV": -3.78, "lower_mark_eV": -6.2, "upper_mark_eV": -1.1}}, "states_at_the_fermi_level_per_eV_per_atom": 1.0, "mean_states_per_eV_per_atom_in_ranges_from_the_fermi_level": {"−1.5 to 0 eV": 0.97, "−0.3 to 0 eV": 1.07, "0 to 0.3 eV": 0.91, "0 to 1.5 eV": 0.8}, "shares_at_the_fermi_level_percent": {"Pt 5d": 64, "V 3d": 25, "Pd 4d": 5, "the rest": 6}, "states_at_the_fermi_level_per_eV_per_atom_of_its_element": {"V 3d": 1.35, "Pd 4d": 0.78, "Pt 5d": 0.85}}, "structure": {"cell": {"a": 3.893, "c": 15.691}, "sites": [["V", "1a", 0, 0, 0], ["V", "2g", 0, 0, 0.2535], ["Pd", "1b", 0, 0, 0.5], ["Pt", "1c", 0.5, 0.5, 0], ["Pt", "1d", 0.5, 0.5, 0.5], ["Pt", "2h", 0.5, 0.5, 0.2468], ["Pt", "4i", 0, 0.5, 0.1238], ["Pt", "4i", 0, 0.5, 0.3692]], "relaxed_in": "r²SCAN", "starting_structure": "a guess, made by putting other elements into another crystal's structure, and relaxing or resizing it with learned potentials"}, "ground_state": {"method": "r²SCAN", "program": "our DFT code", "energy_above_hull_meV_per_atom": 3, "magnetic_order": "antiferromagnetic", "kind_of_order_is_decided_in_this_method": false}, "notes_on_the_results": {"notes": ["Within 1.5 eV of the Fermi level the density of states, per eV and atom and averaged over about 0.1 eV, is highest (1.09) at −0.20 eV. Within 1.5 eV of the Fermi level it is lowest (0.61) at +0.65 eV.", "The remaining notes are on the crystal's structure and ground state.", "The magnetic order is undecided, since the lowest states are too close to rank with confidence."]}, "run_times": {"this_property": ["Our DFT code, r²SCAN single point with density of states (32 atoms, 243 k-points, 867-point k-mesh for the density of states, spin-polarised): 5.9 min on 16 vCPUs (AMD EPYC)."]}}